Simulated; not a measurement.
{"material": "I4/mmm MoSi₂(110) on P-3m1 Mg₃Sb₂(0001)", "family": "metals on semiconductors and insulators", "design": {"substrate": "Mg3Sb2", "film": "MoSi2", "fit": 1}, "method": "One abrupt interface between two stoichiometric slabs in vacuum, at 0 K, with the film strained to the substrate. Indices are on the axes of each space group's standard setting. Each crystal was relaxed beforehand in r²SCAN+rVV10 in VASP. The learned potential PET-MAD ranked its faces and endings, and with D3 chose the arrangement, and but for magnetic metals and some other magnets set the film's thinning and inner displacements and each slab's far face, which DFT holds as they are. r²SCAN+rVV10 in our DFT code (PAW, 480 eV, dipole correction) relaxed up to 6 Å on each side of the interface, and the same atoms of each slab alone, for up to three pairs of endings. The values are those of the pair with the highest work of separation less the cost of its two cuts, which is the potential's less what the bare slabs gain in DFT. Band edges are those of the unstrained bulk crystals in HSE06, plus any spin–orbit shift from r²SCAN in VASP, lined up by the atoms' potentials in each slab's middle, and followed to the interface along any field there.", "check_against_measurements": {"summary": "The barriers were compared with published measurements on 249 pairs, whatever face was measured and with a pair's two barriers related by its measured gap, and were 0.45 eV off for electrons and 0.53 for holes (root mean square), with the largest misses on wide gaps. Their differences between two substrates under one metal beat predicting none, though for electrons only narrowly without the gaps of over 5 eV, but those between two metals on one substrate didn't: they were 0.44 eV off against 0.38, though 70% of those measured at 0.2 eV or more had the right sign. The works were compared with those of 62 pairs, mostly from liquid drops on ceramics or glass and then raised by 28% (the median by which the solid metals' calculated surface energies exceed their liquids' measured surface tensions), and were 0.76 J/m² too high on average, most of all on nitrides, SiC and diamond, and their differences were worse than predicting none (1.04 against 0.54 J/m²). The dipole is unchecked. Where two metals' barriers were calculated to differ by 0.65 eV or more, the measured difference was typically a third of that, so a ranking of metals is the calculation's, and may not hold in real contacts. The 25 electron barriers that were calculated at 0.6 eV or less, with 1.5 eV or more for holes, were 0.5 eV too low on average. About a fifth of the library was added after this comparison: most of its magnets, ordered alloys and semimetals, every crystal of over 24 atoms, and those with Pr, Nd or a noble gas. Eleven electron barriers with those metals, seven of them Cr's, were then 0.77 eV off, or 0.43 without Cr on BN, which was 2.2 eV too low. Three more were stopped unfinished.", "properties": {"electron barrier": {"bar": "missed, with an error in a change of substrate of 0.63 eV, against a bar of 0.40 and 1.31 for predicting no change", "least_change_taken_as_resolved": "0.65 eV"}, "hole barrier": {"bar": "missed, with an error in a change of substrate of 0.80 eV, against a bar of 0.40 and 1.71 for predicting no change", "least_change_taken_as_resolved": "0.8 eV"}}, "failed": {"a barrier's change between two metals on one substrate": "an error of 0.44 eV, against a bar of 0.40 and 0.38 for predicting no change", "work of separation": "an error in a change of 1.04 J/m², against a bar of 0.45 and 0.54 for predicting no change"}}, "known_limit": "Against measurements of liquid metals on crystals with a gap, this method's works of separation did worse than predicting no change. They are those of ideal, clean faces, and can be many times the measured ones, above all on diamond, SiC and nitrides.", "warnings": ["Nothing tests how far the two crystals would react in time, or whether this interface could be grown. Other faces, endings or oxygen contents can give very different values."], "substrate": {"formula": "Mg3Sb2", "space_group": "P-3m1", "lattice_lengths_A": [4.559, 4.559, 7.203], "face": "(0001)", "cells_in_the_ending": 1, "outer_planes_before_relaxing": "Mg, Sb at 1.0 Å, Mg at 2.6 Å", "on_the_relaxed_bare_face": "each element's outermost atom lies at a depth of 0.0 Å for Mg and 0.7 Å for Sb", "hse06_gap_eV": 0.52, "r2scan_rvv10_gap_without_spin_orbit_coupling_eV": 0.54, "spin_orbit_coupling_included": true, "bare_ionisation_energy_eV": 3.56, "bare_electron_affinity_eV": 3.05}, "film": {"formula": "MoSi2", "space_group": "I4/mmm", "lattice_lengths_A": [3.198, 3.198, 7.817], "face": "(110)", "cells_in_the_ending": 1, "outer_planes_before_relaxing": "MoSi₂, MoSi₂ at 2.3 Å", "on_the_relaxed_bare_face": "each element's outermost atom lies at a depth of 0.0 Å for Si and 0.1 Å for Mo", "note": "The lattice lengths are the unstrained crystal's, and the bare levels the strained film's.", "bare_work_function_eV": 4.19}, "fit": "1 cell of MoSi₂(110) on 1 of Mg₃Sb₂(0001), with [1-1-1] along [11-20], in 18.0 Å² and 38 atoms; the film is strained by +1.0% and +0.8% in the plane and −0.1% along its normal", "values": {"electron_barrier_eV": 0.19, "hole_barrier_eV": 0.33, "work_of_separation_J_per_m2": 1.66, "shortest_distance_across_A": 2.56, "interface_dipole_eV": 0.95}, "standard_errors": {}, "definitions": {"electron_barrier_eV": "The substrate's conduction edge less the Fermi level.", "hole_barrier_eV": "The Fermi level less the substrate's valence edge.", "work_of_separation_J_per_m2": "The energy to part the interface into two relaxed slabs, with the film still strained.", "shortest_distance_across_A": "The shortest distance between an atom of the substrate and one of the film.", "interface_dipole_eV": "How far joining raises the film's levels against the substrate's, from where a common vacuum level puts them."}, "search": ["the learned potential PET-MAD, with D3's dispersion, relaxed 32 placings, and has a work of separation of 1.96 J/m² for this one", "Mg₃Sb₂ ends, before relaxing and in one cell of its face, in Mg, Sb at 1.0 Å, Mg at 2.6 Å", "MoSi₂ ends, before relaxing and in one cell of its face, in MoSi₂, MoSi₂ at 2.3 Å"], "other_endings": [], "bonding": "shortest distance across 2.56 Å (Si–Mg, the film's atom first); contacts within 1.17 times their covalent radii and 0.7 Å of both atoms' shortest: Si–Mg 11.1 per nm² at 2.56–2.91 Å, Mo–Sb 5.6 per nm² at 3.16 Å", "structure": {"cell_A": [[4.559, 0.0, 0.0], [-2.28, 3.948, 0.0], [0.0, 0.0, 53.76]], "symbols": "Mg Sb Mg Sb Mg Mg Sb Mg Sb Mg Mg Sb Mg Sb Mg Mg Sb Mg Sb Mg Mo Si Si Mo Si Si Mo Si Si Mo Si Si Mo Si Si Mo Si Si", "substrate_atoms": 20, "positions_from_the_learned_potential_A": [[2.28, 1.32, 6.95], [-0.0, 2.64, 7.66], [0.01, 0.0, 9.39], [2.28, 1.32, 10.98], [0.0, 2.63, 11.99], [2.28, 1.32, 13.91], [0.0, 2.63, 14.91], [0.0, 0.0, 16.55], [2.28, 1.32, 18.19], [0.0, 2.63, 19.19], [2.28, 1.32, 21.11], [0.0, 2.63, 22.11], [0.0, 0.0, 23.75], [2.28, 1.32, 25.39], [0.0, 2.63, 26.39], [2.28, 1.32, 28.31], [-0.01, 2.63, 29.32], [0.12, 0.07, 30.94], [2.41, 1.4, 32.57], [0.16, 2.73, 33.28], [0.57, 2.97, 46.73], [0.59, 0.35, 46.81], [2.83, 1.65, 46.81], [1.71, 1.0, 44.55], [-0.55, 2.32, 44.6], [1.7, 3.62, 44.59], [0.57, 2.97, 42.34], [0.59, 0.35, 42.34], [2.83, 1.65, 42.34], [1.71, 1.0, 40.09], [-0.55, 2.33, 40.11], [1.7, 3.62, 40.11], [0.58, 2.97, 37.86], [0.59, 0.35, 37.83], [2.82, 1.64, 37.86], [1.73, 1.0, 35.61], [-0.57, 2.31, 35.74], [1.72, 3.63, 35.62]], "relaxed_positions_A": [[2.28, 1.32, 6.95], [-0.0, 2.64, 7.66], [0.01, 0.0, 9.39], [2.28, 1.32, 10.98], [0.0, 2.63, 11.99], [2.28, 1.32, 13.91], [0.0, 2.63, 14.91], [0.0, 0.0, 16.55], [2.28, 1.32, 18.19], [0.0, 2.63, 19.19], [2.28, 1.32, 21.11], [0.0, 2.63, 22.11], [0.0, 0.0, 23.75], [2.28, 1.32, 25.39], [0.0, 2.63, 26.39], [2.28, 1.32, 28.31], [-0.0, 2.63, 29.31], [0.12, 0.06, 30.96], [2.42, 1.38, 32.58], [0.19, 2.72, 33.31], [0.57, 2.97, 46.78], [0.59, 0.35, 46.86], [2.83, 1.65, 46.86], [1.71, 1.0, 44.6], [-0.56, 2.32, 44.64], [1.7, 3.62, 44.64], [0.57, 2.97, 42.38], [0.59, 0.35, 42.38], [2.83, 1.65, 42.38], [1.71, 1.0, 40.13], [-0.56, 2.32, 40.13], [1.7, 3.63, 40.14], [0.57, 2.98, 37.89], [0.58, 0.35, 37.86], [2.82, 1.65, 37.87], [1.73, 1.02, 35.65], [-0.57, 2.31, 35.73], [1.69, 3.62, 35.64]], "largest_force_eV_per_A": 0.021}, "run_times": ["structure search with the learned potential PET-MAD and D3 (38 atoms): 87 s on 16 vCPUs (AMD EPYC).", "r²SCAN+rVV10 potentials and edges of a bulk crystal in our DFT code (5 atoms): 9 s on 16 vCPUs (AMD EPYC).", "HSE06 band edges of a bulk crystal in our DFT code (5 atoms): 8 s on 16 vCPUs (AMD EPYC).", "r²SCAN+rVV10 relaxation of a slab in our DFT code, 3 runs (18 to 38 atoms): 34 to 99 s each on 16 vCPUs (AMD EPYC).", "r²SCAN+rVV10 single point of a slab in our DFT code, 3 runs (18 to 38 atoms): 16 to 100 s each on 16 vCPUs (AMD EPYC)."]}